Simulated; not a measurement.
{"series": "Selective deposition: Ru(EtCp)₂ [bis(ethylcyclopentadienyl)ruthenium] on a layer of each inhibitor on bare TiN(100)", "what_changes": "the inhibitor", "about": "These values are gathered from the members' own records, and the series may have further members that aren't given here. A pair of members is compared in the methods that have both. The methods disagree on it if two put it in opposite orders, each by more than any stated margin, and it's otherwise too close to tell if one is within that margin. Signs are counted likewise. A percentage is null where the mean size is within the margin. Agreement between methods doesn't show that they're right.", "quantities": [{"quantity": "the whole precursor's adsorption energy on the full layer, in eV", "methods_and_checks": ["Plane-wave PAW DFT on slabs in the DFT code. Learned potentials proposed the structures, r²SCAN+rVV10 converged them, and any other method is a single point on those. Energies have no zero-point terms. Each member has the fastest of its searched reactions, by transition-state theory at 250 °C and 10 Pa, so the sort can change along the series. A product can fall back until its by-product leaves, or until a further step uses it up, which is assumed to take a second. An H atom that splits off an arriving molecule on a metal is assumed not to return. The layer is one packing in a small periodic cell, on an ideal slab, and a missing molecule repeats in every cell. A real layer has a range of gaps, and boundaries and dirt, and can spread aside to make room. A co-reactant can also change it, as by hydrolysing a silane's remaining ligands. So these numbers don't say whether a real film grows. No barrier in a layer has been checked against a measurement. Forty cases on layers were searched again, from another seed and with twice the effort. In r²SCAN+rVV10, 76 bound states moved by 0.06 eV on average (5% of the binding), and three were lower by 0.2 to 0.9 eV. 126 reactions' tops moved by 0.15 eV (13% of their mean distance from the gas's level): 12 were lower by 0.2 to 1.3 eV, and 14 higher by 0.2 to 1.0. So the fastest rate at 250 °C moved over a hundredfold on 17 of 75 faces. Both searches share their potentials and their rules for sites, and can miss the same path. These are calculated steps on ideal slabs, and no forecast of whether or where a film grows, even where the methods agree. A rule that we built on such steps called 22 of 50 published cases of selective deposition rightly (44%), where always saying “no selectivity” gets 25."], "members": [{"member": "AcOH [acetic acid]", "r²SCAN+rVV10": -0.62, "rev-vdW-DF2": -0.48, "optB88-vdW": -0.76}, {"member": "BuCCH [1-hexyne]", "r²SCAN+rVV10": -0.54, "rev-vdW-DF2": -0.49, "optB88-vdW": -0.72}, {"member": "BuCN [pentanenitrile]", "r²SCAN+rVV10": -0.86, "rev-vdW-DF2": -0.77, "optB88-vdW": -1.09}, {"member": "BuSH [butanethiol]", "r²SCAN+rVV10": -0.49, "rev-vdW-DF2": -0.41, "optB88-vdW": -0.62}, {"member": "EtI [iodoethane]", "r²SCAN+rVV10": -1.62, "rev-vdW-DF2": -1.4, "optB88-vdW": -1.71}, {"member": "EtSH [ethanethiol]", "r²SCAN+rVV10": -0.65, "rev-vdW-DF2": -0.54, "optB88-vdW": -0.8}, {"member": "Et₂S [diethyl sulfide]", "r²SCAN+rVV10": -0.82, "rev-vdW-DF2": -0.8, "optB88-vdW": -1.08}, {"member": "Et₂S₂ [diethyl disulfide]", "r²SCAN+rVV10": -0.66, "rev-vdW-DF2": -0.55, "optB88-vdW": -0.83}, {"member": "HCOOH [formic acid]", "r²SCAN+rVV10": -0.85, "rev-vdW-DF2": -0.71, "optB88-vdW": -1.01}, {"member": "Hhfac [hexafluoroacetylacetone (enol)]", "r²SCAN+rVV10": -0.64, "rev-vdW-DF2": -0.51, "optB88-vdW": -0.85}, {"member": "IMe [1,3-dimethylimidazol-2-ylidene]", "r²SCAN+rVV10": -0.83, "rev-vdW-DF2": -0.68, "optB88-vdW": -0.98}, {"member": "IiPr [1,3-diisopropylimidazol-2-ylidene]", "r²SCAN+rVV10": -0.93, "rev-vdW-DF2": -0.82, "optB88-vdW": -1.16}, {"member": "PhPO₃H₂ [phenylphosphonic acid]", "r²SCAN+rVV10": -0.74, "rev-vdW-DF2": -0.67, "optB88-vdW": -0.97}, {"member": "Si(nPr)(OMe)₃ [trimethoxy(propyl)silane]", "r²SCAN+rVV10": -0.68, "rev-vdW-DF2": -0.59, "optB88-vdW": -0.85}, {"member": "Si(nPr)Cl₃ [trichloro(propyl)silane]", "r²SCAN+rVV10": -0.89, "rev-vdW-DF2": -0.8, "optB88-vdW": -1.11}, {"member": "SiMe₂(NMe₂)₂ [bis(dimethylamino)dimethylsilane]", "r²SCAN+rVV10": -0.78, "rev-vdW-DF2": -0.65, "optB88-vdW": -0.91}, {"member": "SiMe₂(nOct)(NMe₂) [(dimethylamino)dimethyl(octyl)silane]", "r²SCAN+rVV10": -0.68, "rev-vdW-DF2": -0.54, "optB88-vdW": -0.82}, {"member": "SiMe₂Cl₂ [dichlorodimethylsilane]", "r²SCAN+rVV10": -1.02, "rev-vdW-DF2": -0.83, "optB88-vdW": -1.16}, {"member": "SiPh(OMe)₃ [trimethoxy(phenyl)silane]", "r²SCAN+rVV10": -1.04, "rev-vdW-DF2": -0.82, "optB88-vdW": -1.18}, {"member": "benzaldehyde", "r²SCAN+rVV10": -0.88, "rev-vdW-DF2": -0.77, "optB88-vdW": -1.06}, {"member": "benzotriazole", "r²SCAN+rVV10": -0.69, "rev-vdW-DF2": -0.63, "optB88-vdW": -0.89}, {"member": "butanal", "r²SCAN+rVV10": -0.83, "rev-vdW-DF2": -0.68, "optB88-vdW": -1.06}, {"member": "ethanedithiol [1,2-ethanedithiol]", "r²SCAN+rVV10": -0.87, "rev-vdW-DF2": -0.79, "optB88-vdW": -1.06}, {"member": "hexyne [3-hexyne]", "r²SCAN+rVV10": -0.76, "rev-vdW-DF2": -0.66, "optB88-vdW": -0.92}, {"member": "iPrOH [isopropanol]", "r²SCAN+rVV10": -0.63, "rev-vdW-DF2": -0.56, "optB88-vdW": -0.81}, {"member": "imidazole", "r²SCAN+rVV10": -0.9, "rev-vdW-DF2": -0.82, "optB88-vdW": -1.13}]}, {"quantity": "the energy of the fastest reaction's top on the full layer, from the reactants, in eV"}, {"quantity": "the whole precursor's adsorption energy on the layer with one molecule missing, in eV", "methods_and_checks": ["Plane-wave PAW DFT on slabs in the DFT code. Learned potentials proposed the structures, r²SCAN+rVV10 converged them, and any other method is a single point on those. Energies have no zero-point terms. Each member has the fastest of its searched reactions, by transition-state theory at 250 °C and 10 Pa, so the sort can change along the series. A product can fall back until its by-product leaves, or until a further step uses it up, which is assumed to take a second. An H atom that splits off an arriving molecule on a metal is assumed not to return. The layer is one packing in a small periodic cell, on an ideal slab, and a missing molecule repeats in every cell. A real layer has a range of gaps, and boundaries and dirt, and can spread aside to make room. A co-reactant can also change it, as by hydrolysing a silane's remaining ligands. So these numbers don't say whether a real film grows. No barrier in a layer has been checked against a measurement. Forty cases on layers were searched again, from another seed and with twice the effort. In r²SCAN+rVV10, 76 bound states moved by 0.06 eV on average (5% of the binding), and three were lower by 0.2 to 0.9 eV. 126 reactions' tops moved by 0.15 eV (13% of their mean distance from the gas's level): 12 were lower by 0.2 to 1.3 eV, and 14 higher by 0.2 to 1.0. So the fastest rate at 250 °C moved over a hundredfold on 17 of 75 faces. Both searches share their potentials and their rules for sites, and can miss the same path. These are calculated steps on ideal slabs, and no forecast of whether or where a film grows, even where the methods agree. A rule that we built on such steps called 22 of 50 published cases of selective deposition rightly (44%), where always saying “no selectivity” gets 25."], "members": [{"member": "AcOH [acetic acid]", "r²SCAN+rVV10": -1.34, "rev-vdW-DF2": -1.05, "optB88-vdW": -1.48}, {"member": "BuCCH [1-hexyne]", "r²SCAN+rVV10": -0.7, "rev-vdW-DF2": -0.6, "optB88-vdW": -0.89}, {"member": "BuCN [pentanenitrile]", "r²SCAN+rVV10": -1.41, "rev-vdW-DF2": -1.25, "optB88-vdW": -1.61}, {"member": "BuSH [butanethiol]", "r²SCAN+rVV10": -0.62, "rev-vdW-DF2": -0.56, "optB88-vdW": -0.84}, {"member": "EtI [iodoethane]", "r²SCAN+rVV10": -1.54, "rev-vdW-DF2": -1.34, "optB88-vdW": -1.62}, {"member": "EtSH [ethanethiol]", "r²SCAN+rVV10": -0.97, "rev-vdW-DF2": -0.85, "optB88-vdW": -1.17}, {"member": "Et₂S [diethyl sulfide]", "r²SCAN+rVV10": -1.18, "rev-vdW-DF2": -1.06, "optB88-vdW": -1.34}, {"member": "Et₂S₂ [diethyl disulfide]", "r²SCAN+rVV10": -0.79, "rev-vdW-DF2": -0.69, "optB88-vdW": -0.98}, {"member": "HCOOH [formic acid]", "r²SCAN+rVV10": -0.97, "rev-vdW-DF2": -0.77, "optB88-vdW": -1.09}, {"member": "Hhfac [hexafluoroacetylacetone (enol)]", "r²SCAN+rVV10": -0.68, "rev-vdW-DF2": -0.51, "optB88-vdW": -0.84}, {"member": "IMe [1,3-dimethylimidazol-2-ylidene]", "r²SCAN+rVV10": -0.98, "rev-vdW-DF2": -0.8, "optB88-vdW": -1.16}, {"member": "IiPr [1,3-diisopropylimidazol-2-ylidene]", "r²SCAN+rVV10": -1.18, "rev-vdW-DF2": -0.98, "optB88-vdW": -1.33}, {"member": "PhPO₃H₂ [phenylphosphonic acid]", "r²SCAN+rVV10": -0.71, "rev-vdW-DF2": -0.62, "optB88-vdW": -0.94}, {"member": "Si(nPr)(OMe)₃ [trimethoxy(propyl)silane]", "r²SCAN+rVV10": -1.08, "rev-vdW-DF2": -0.83, "optB88-vdW": -1.17}, {"member": "Si(nPr)Cl₃ [trichloro(propyl)silane]", "r²SCAN+rVV10": -1.65, "rev-vdW-DF2": -1.45, "optB88-vdW": -1.78}, {"member": "SiMe₂(NMe₂)₂ [bis(dimethylamino)dimethylsilane]", "r²SCAN+rVV10": -1.13, "rev-vdW-DF2": -0.94, "optB88-vdW": -1.21}, {"member": "SiMe₂(nOct)(NMe₂) [(dimethylamino)dimethyl(octyl)silane]", "r²SCAN+rVV10": -1.28, "rev-vdW-DF2": -1.09, "optB88-vdW": -1.41}, {"member": "SiMe₂Cl₂ [dichlorodimethylsilane]", "r²SCAN+rVV10": -1.4, "rev-vdW-DF2": -1.2, "optB88-vdW": -1.5}, {"member": "SiPh(OMe)₃ [trimethoxy(phenyl)silane]", "r²SCAN+rVV10": -1.27, "rev-vdW-DF2": -1.08, "optB88-vdW": -1.36}, {"member": "benzaldehyde", "r²SCAN+rVV10": -1.56, "rev-vdW-DF2": -1.36, "optB88-vdW": -1.71}, {"member": "benzotriazole", "r²SCAN+rVV10": -0.68, "rev-vdW-DF2": -0.58, "optB88-vdW": -0.82}, {"member": "butanal", "r²SCAN+rVV10": -0.68, "rev-vdW-DF2": -0.51, "optB88-vdW": -0.84}, {"member": "ethanedithiol [1,2-ethanedithiol]", "r²SCAN+rVV10": -1.25, "rev-vdW-DF2": -1.04, "optB88-vdW": -1.39}, {"member": "hexyne [3-hexyne]", "r²SCAN+rVV10": -1.06, "rev-vdW-DF2": -0.9, "optB88-vdW": -1.23}, {"member": "iPrOH [isopropanol]", "r²SCAN+rVV10": -0.69, "rev-vdW-DF2": -0.68, "optB88-vdW": -0.98}, {"member": "imidazole", "r²SCAN+rVV10": -1.4, "rev-vdW-DF2": -1.19, "optB88-vdW": -1.6}]}, {"quantity": "the energy of the fastest reaction's top on the layer with one molecule missing, from the reactants, in eV"}]}